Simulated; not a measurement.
{"material": "Cmcm YGe(001) on F-43m BP(110)", "family": "metals on semiconductors and insulators", "design": {"substrate": "BP", "film": "YGe", "fit": 1}, "method": "One abrupt interface between two stoichiometric slabs in vacuum, at 0 K, with the film strained to the substrate. Indices are on the axes of each space group's standard setting. Each crystal was relaxed beforehand in r²SCAN+rVV10 in VASP. The learned potential PET-MAD ranked its faces and endings, and with D3 chose the arrangement, and but for magnetic metals and some other magnets set the film's thinning and inner displacements and each slab's far face, which DFT holds as they are. r²SCAN+rVV10 in our DFT code (PAW, 480 eV, dipole correction) relaxed up to 6 Å on each side of the interface, and the same atoms of each slab alone, for up to three pairs of endings. The values are those of the pair with the highest work of separation less the cost of its two cuts, which is the potential's less what the bare slabs gain in DFT. Band edges are those of the unstrained bulk crystals in HSE06, plus any spin–orbit shift from r²SCAN in VASP, lined up by the atoms' potentials in each slab's middle, and followed to the interface along any field there.", "check_against_measurements": {"summary": "The barriers were compared with published measurements on 249 pairs, whatever face was measured and with a pair's two barriers related by its measured gap, and were 0.45 eV off for electrons and 0.53 for holes (root mean square), with the largest misses on wide gaps. Their differences between two substrates under one metal beat predicting none, though for electrons only narrowly without the gaps of over 5 eV, but those between two metals on one substrate didn't: they were 0.44 eV off against 0.38, though 70% of those measured at 0.2 eV or more had the right sign. The works were compared with those of 62 pairs, mostly from liquid drops on ceramics or glass and then raised by 28% (the median by which the solid metals' calculated surface energies exceed their liquids' measured surface tensions), and were 0.76 J/m² too high on average, most of all on nitrides, SiC and diamond, and their differences were worse than predicting none (1.04 against 0.54 J/m²). The dipole is unchecked. Where two metals' barriers were calculated to differ by 0.65 eV or more, the measured difference was typically a third of that, so a ranking of metals is the calculation's, and may not hold in real contacts. The 25 electron barriers that were calculated at 0.6 eV or less, with 1.5 eV or more for holes, were 0.5 eV too low on average. About a fifth of the library was added after this comparison: most of its magnets, ordered alloys and semimetals, every crystal of over 24 atoms, and those with Pr, Nd or a noble gas. Eleven electron barriers with those metals, seven of them Cr's, were then 0.77 eV off, or 0.43 without Cr on BN, which was 2.2 eV too low. Three more were stopped unfinished.", "properties": {"electron barrier": {"bar": "missed, with an error in a change of substrate of 0.63 eV, against a bar of 0.40 and 1.31 for predicting no change", "least_change_taken_as_resolved": "0.65 eV"}, "hole barrier": {"bar": "missed, with an error in a change of substrate of 0.80 eV, against a bar of 0.40 and 1.71 for predicting no change", "least_change_taken_as_resolved": "0.8 eV"}}, "failed": {"a barrier's change between two metals on one substrate": "an error of 0.44 eV, against a bar of 0.40 and 0.38 for predicting no change", "work of separation": "an error in a change of 1.04 J/m², against a bar of 0.45 and 0.54 for predicting no change"}}, "known_limit": "Against measurements of liquid metals on crystals with a gap, this method's works of separation did worse than predicting no change. They are those of ideal, clean faces, and can be many times the measured ones, above all on diamond, SiC and nitrides. Our DFT code often warns that a k-mesh, which is shifted off Γ, lacks the crystal's symmetry. For 107 bulk crystals with that warning, the HSE06 gaps were within 0.1 eV of VASP's. Its effect on the slabs is untested.", "warnings": ["Nothing tests how far the two crystals would react in time, or whether this interface could be grown. Other faces, endings or oxygen contents can give very different values."], "caution": "Some of these results are doubtful; see the notes after them.", "substrate": {"formula": "BP", "space_group": "F-43m", "lattice_lengths_A": [4.527, 4.527, 4.527], "face": "(110)", "cells_in_the_ending": 1, "outer_planes_before_relaxing": "BP, BP at 1.6 Å", "on_the_relaxed_bare_face": "each element's outermost atom lies at a depth of 0.0 Å for P and 0.5 Å for B", "hse06_gap_eV": 1.95, "r2scan_rvv10_gap_without_spin_orbit_coupling_eV": 1.38, "spin_orbit_coupling_included": false, "bare_ionisation_energy_eV": 6.09, "bare_electron_affinity_eV": 4.14}, "film": {"formula": "YGe", "space_group": "Cmcm", "lattice_lengths_A": [4.276, 10.685, 3.942], "face": "(001)", "cells_in_the_ending": 1, "outer_planes_before_relaxing": "YGe, YGe at 2.0 Å", "on_the_relaxed_bare_face": "each element's outermost atom lies at a depth of 0.0 Å for Ge and 0.0 Å for Y", "note": "The lattice lengths are the unstrained crystal's, and the bare levels the strained film's.", "bare_work_function_eV": 3.12}, "fit": "4 cells of YGe(001) on 6 of BP(110), with [1-10] along [1-1-2], in 86.9 Å² and 216 atoms; the film is strained by −0.2% and −4.6% in the plane and +2.2% along its normal", "values": {"electron_barrier_eV": 1.3, "hole_barrier_eV": 0.65, "work_of_separation_J_per_m2": 1.61, "shortest_distance_across_A": 2.18, "interface_dipole_eV": -2.32}, "standard_errors": {}, "definitions": {"electron_barrier_eV": "The substrate's conduction edge less the Fermi level.", "hole_barrier_eV": "The Fermi level less the substrate's valence edge.", "work_of_separation_J_per_m2": "The energy to part the interface into two relaxed slabs, with the film still strained.", "shortest_distance_across_A": "The shortest distance between an atom of the substrate and one of the film.", "interface_dipole_eV": "How far joining raises the film's levels against the substrate's, from where a common vacuum level puts them."}, "search": ["the learned potential PET-MAD, with D3's dispersion, relaxed 32 placings, and has a work of separation of 1.68 J/m² for this one", "BP ends, before relaxing and in one cell of its face, in BP, BP at 1.6 Å", "YGe ends, before relaxing and in one cell of its face, in YGe, YGe at 2.0 Å"], "other_endings": [], "bonding": "shortest distance across 2.18 Å (Ge–B, the film's atom first); contacts within 1.17 times their covalent radii and 0.7 Å of both atoms' shortest: Ge–B 1.2 per nm² at 2.18 Å, Ge–P 3.5 per nm² at 2.34–2.62 Å, Y–B 5.8 per nm² at 2.59–2.94 Å, Y–P 8.1 per nm² at 2.70–3.08 Å", "structure": {"cell_A": [[3.201, 4.527, 0.0], [-12.804, 9.054, 0.0], [0.0, 0.0, 48.0]], "symbols": "B P B P B P B P B P B P B P B P B P B P B P B P B P B P B P B P B P B P B P B P B P B P B P B P B P B P B P B P B P B P B P B P B P B P B P B P B P B P B P B P B P B P B P B P B P B P B P B P B P B P B P B P B P B P B P B P B P B P B P B P B P B P B P B P B P B P B P B P B P B P B P B P B P B P B P B P B P B P B P B P B P B P B P B P Y Ge Y Ge Y Ge Y Ge Y Ge Y Ge Y Ge Y Ge Y Ge Y Ge Y Ge Y Ge Y Ge Y Ge Y Ge Y Ge Y Ge Y Ge Y Ge Y Ge Y Ge Y Ge Y Ge Y Ge", "substrate_atoms": 168, "positions_from_the_learned_potential_A": [[-8.0, 11.08, 7.83], [-9.6, 10.14, 7.36], [-9.6, 9.06, 9.08], [-11.2, 7.95, 9.1], [-8.0, 11.32, 10.71], [-9.6, 10.18, 10.7], [-9.6, 9.05, 12.31], [-8.0, 12.45, 12.31], [-8.0, 11.32, 13.91], [-9.6, 10.19, 13.91], [-9.6, 9.05, 15.51], [-11.2, 7.92, 15.51], [-8.0, 11.32, 17.11], [-9.6, 10.19, 17.11], [-9.6, 9.05, 18.71], [-11.2, 7.92, 18.71], [-8.0, 11.32, 20.31], [-9.6, 10.19, 20.31], [-9.6, 9.05, 21.91], [-11.2, 7.92, 21.91], [-8.02, 11.31, 23.5], [-9.61, 10.18, 23.52], [-9.63, 9.03, 25.11], [-8.01, 12.42, 25.1], [-8.0, 11.21, 26.64], [-9.62, 10.16, 26.74], [-9.64, 8.95, 28.26], [-7.98, 12.37, 28.17], [-4.8, 6.56, 7.83], [-6.4, 5.61, 7.36], [-6.4, 4.53, 9.08], [-4.8, 7.95, 9.1], [-4.8, 6.79, 10.71], [-6.4, 5.66, 10.7], [-6.4, 4.53, 12.31], [-4.8, 7.92, 12.31], [-4.8, 6.79, 13.91], [-6.4, 5.66, 13.91], [-6.4, 4.53, 15.51], [-4.8, 7.92, 15.51], [-4.8, 6.79, 17.11], [-6.4, 5.66, 17.11], [-6.4, 4.53, 18.71], [-4.8, 7.92, 18.71], [-4.8, 6.79, 20.31], [-6.4, 5.66, 20.31], [-6.4, 4.53, 21.91], [-4.8, 7.92, 21.91], [-4.8, 6.79, 23.49], [-6.4, 5.67, 23.49], [-6.4, 4.54, 25.08], [-4.8, 7.93, 25.07], [-4.8, 6.8, 26.62], [-6.42, 5.7, 26.67], [-6.41, 4.57, 28.18], [-4.7, 7.89, 28.27], [-8.0, 6.56, 7.83], [-6.4, 10.14, 7.36], [-6.4, 9.06, 9.08], [-8.0, 7.95, 9.1], [-8.0, 6.79, 10.71], [-6.4, 10.18, 10.7], [-6.4, 9.05, 12.31], [-8.0, 7.92, 12.31], [-8.0, 6.79, 13.91], [-6.4, 10.19, 13.91], [-6.4, 9.05, 15.51], [-8.0, 7.92, 15.51], [-8.0, 6.79, 17.11], [-6.4, 10.19, 17.11], [-6.4, 9.05, 18.71], [-8.0, 7.92, 18.71], [-8.0, 6.79, 20.31], [-6.4, 10.19, 20.31], [-6.4, 9.05, 21.91], [-8.0, 7.92, 21.91], [-8.01, 6.78, 23.5], [-6.42, 10.18, 23.52], [-6.42, 9.01, 25.12], [-8.04, 7.9, 25.1], [-8.04, 6.75, 26.67], [-6.4, 10.09, 26.77], [-6.44, 8.85, 28.37], [-8.07, 7.76, 28.35], [-1.6, 6.56, 7.83], [-3.2, 5.61, 7.36], [-3.2, 4.53, 9.08], [-4.8, 3.43, 9.1], [-1.6, 6.79, 10.71], [-3.2, 5.66, 10.7], [-3.2, 4.53, 12.31], [-1.6, 7.92, 12.31], [-1.6, 6.79, 13.91], [-3.2, 5.66, 13.91], [-3.2, 4.53, 15.51], [-4.8, 3.4, 15.51], [-1.6, 6.79, 17.11], [-3.2, 5.66, 17.11], [-3.2, 4.53, 18.71], [-4.8, 3.4, 18.71], [-1.6, 6.79, 20.31], [-3.2, 5.66, 20.31], [-3.2, 4.53, 21.91], [-4.8, 3.4, 21.91], [-1.59, 6.79, 23.49], [-3.2, 5.66, 23.49], [-3.19, 4.53, 25.08], [-4.79, 3.4, 25.07], [-1.59, 6.79, 26.66], [-3.21, 5.69, 26.64], [-3.27, 4.67, 28.25], [-4.88, 3.47, 28.16], [-11.2, 11.08, 7.83], [0.0, 1.09, 7.36], [0.0, 0.0, 9.08], [1.6, 3.43, 9.1], [-11.2, 11.32, 10.71], [0.0, 1.13, 10.7], [0.0, 0.0, 12.31], [1.6, 3.4, 12.31], [1.6, 2.26, 13.91], [-0.0, 1.13, 13.91], [0.0, 0.0, 15.51], [1.6, 3.4, 15.51], [1.6, 2.26, 17.11], [-0.0, 1.13, 17.11], [0.0, 0.0, 18.71], [1.6, 3.4, 18.71], [1.6, 2.26, 20.31], [-0.0, 1.13, 20.31], [0.0, 0.0, 21.91], [1.6, 3.4, 21.91], [1.6, 2.28, 23.52], [0.01, 1.14, 23.53], [0.0, 0.02, 25.16], [1.61, 3.41, 25.14], [-11.18, 11.34, 26.74], [0.01, 1.2, 26.79], [-9.52, 13.51, 28.24], [1.66, 3.41, 28.38], [-1.6, 2.03, 7.83], [0.0, 5.61, 7.36], [0.0, 4.53, 9.08], [-1.6, 3.43, 9.1], [-1.6, 2.26, 10.71], [0.0, 5.66, 10.7], [-0.0, 4.53, 12.31], [-1.6, 3.4, 12.31], [-1.6, 2.26, 13.91], [-0.0, 5.66, 13.91], [-0.0, 4.53, 15.51], [-1.6, 3.4, 15.51], [-1.6, 2.26, 17.11], [-0.0, 5.66, 17.11], [-0.0, 4.53, 18.71], [-1.6, 3.4, 18.71], [-1.6, 2.26, 20.31], [-0.0, 5.66, 20.31], [-0.0, 4.53, 21.91], [-1.6, 3.4, 21.91], [-1.59, 2.27, 23.52], [0.01, 5.66, 23.53], [0.01, 4.54, 25.15], [-1.59, 3.41, 25.13], [-1.61, 2.33, 26.77], [0.02, 5.69, 26.78], [0.05, 4.59, 28.37], [-1.66, 3.54, 28.37], [-1.42, 5.9, 40.62], [-2.09, 2.84, 40.64], [-3.93, 4.15, 38.6], [-3.28, 6.98, 38.62], [-1.41, 5.89, 36.56], [-2.06, 3.06, 36.54], [-3.93, 4.2, 34.54], [-3.27, 7.05, 34.57], [-1.5, 5.79, 32.55], [-2.09, 2.96, 32.61], [-4.05, 3.77, 30.6], [-3.58, 6.38, 29.82], [2.58, 4.76, 40.62], [-10.89, 10.77, 40.64], [0.08, 3.02, 38.6], [0.72, 5.85, 38.62], [2.59, 4.76, 36.56], [-10.87, 10.98, 36.54], [0.08, 3.03, 34.53], [0.71, 5.85, 34.54], [2.53, 4.69, 32.45], [-10.9, 10.93, 32.48], [-0.07, 2.77, 30.43], [0.45, 5.58, 30.38], [-9.42, 8.16, 40.62], [-6.89, 9.63, 40.64], [-8.73, 10.94, 38.6], [-11.29, 9.24, 38.62], [-9.41, 8.15, 36.56], [-6.86, 9.85, 36.54], [-8.73, 11.01, 34.54], [-11.28, 9.29, 34.52], [-9.38, 8.24, 32.51], [-6.79, 10.02, 32.56], [-8.78, 10.87, 30.33], [-11.19, 9.28, 30.27], [-5.42, 7.03, 40.62], [-2.89, 8.5, 40.64], [-4.73, 9.81, 38.6], [-7.28, 8.11, 38.62], [-5.41, 7.02, 36.56], [-2.86, 8.72, 36.54], [-4.67, 9.92, 34.56], [-7.2, 8.21, 34.51], [-5.25, 7.03, 32.42], [-2.91, 8.79, 32.56], [-7.78, 5.55, 30.27], [-7.06, 8.48, 30.62]], "relaxed_positions_A": [[-8.0, 11.08, 7.83], [-9.6, 10.14, 7.36], [-9.6, 9.06, 9.08], [-11.2, 7.95, 9.1], [-8.0, 11.32, 10.71], [-9.6, 10.18, 10.7], [-9.6, 9.05, 12.31], [-8.0, 12.45, 12.31], [-8.0, 11.32, 13.91], [-9.6, 10.19, 13.91], [-9.6, 9.05, 15.51], [-11.2, 7.92, 15.51], [-8.0, 11.32, 17.11], [-9.6, 10.19, 17.11], [-9.6, 9.05, 18.71], [-11.2, 7.92, 18.71], [-8.0, 11.32, 20.31], [-9.6, 10.19, 20.31], [-9.6, 9.05, 21.91], [-11.2, 7.92, 21.91], [-8.02, 11.32, 23.5], [-9.62, 10.18, 23.52], [-9.63, 9.03, 25.12], [-8.02, 12.43, 25.11], [-8.02, 11.22, 26.64], [-9.63, 10.14, 26.75], [-9.67, 8.93, 28.32], [-8.02, 12.33, 28.21], [-4.8, 6.56, 7.83], [-6.4, 5.61, 7.36], [-6.4, 4.53, 9.08], [-4.8, 7.95, 9.1], [-4.8, 6.79, 10.71], [-6.4, 5.66, 10.7], [-6.4, 4.53, 12.31], [-4.8, 7.92, 12.31], [-4.8, 6.79, 13.91], [-6.4, 5.66, 13.91], [-6.4, 4.53, 15.51], [-4.8, 7.92, 15.51], [-4.8, 6.79, 17.11], [-6.4, 5.66, 17.11], [-6.4, 4.53, 18.71], [-4.8, 7.92, 18.71], [-4.8, 6.79, 20.31], [-6.4, 5.66, 20.31], [-6.4, 4.53, 21.91], [-4.8, 7.92, 21.91], [-4.8, 6.79, 23.49], [-6.4, 5.67, 23.5], [-6.4, 4.54, 25.08], [-4.81, 7.96, 25.05], [-4.8, 6.85, 26.6], [-6.41, 5.7, 26.67], [-6.3, 4.59, 28.25], [-4.77, 7.96, 28.25], [-8.0, 6.56, 7.83], [-6.4, 10.14, 7.36], [-6.4, 9.06, 9.08], [-8.0, 7.95, 9.1], [-8.0, 6.79, 10.71], [-6.4, 10.18, 10.7], [-6.4, 9.05, 12.31], [-8.0, 7.92, 12.31], [-8.0, 6.79, 13.91], [-6.4, 10.19, 13.91], [-6.4, 9.05, 15.51], [-8.0, 7.92, 15.51], [-8.0, 6.79, 17.11], [-6.4, 10.19, 17.11], [-6.4, 9.05, 18.71], [-8.0, 7.92, 18.71], [-8.0, 6.79, 20.31], [-6.4, 10.19, 20.31], [-6.4, 9.05, 21.91], [-8.0, 7.92, 21.91], [-8.01, 6.79, 23.51], [-6.42, 10.19, 23.52], [-6.43, 9.04, 25.12], [-8.03, 7.9, 25.11], [-8.05, 6.76, 26.69], [-6.42, 10.12, 26.77], [-6.47, 8.94, 28.4], [-8.06, 7.77, 28.39], [-1.6, 6.56, 7.83], [-3.2, 5.61, 7.36], [-3.2, 4.53, 9.08], [-4.8, 3.43, 9.1], [-1.6, 6.79, 10.71], [-3.2, 5.66, 10.7], [-3.2, 4.53, 12.31], [-1.6, 7.92, 12.31], [-1.6, 6.79, 13.91], [-3.2, 5.66, 13.91], [-3.2, 4.53, 15.51], [-4.8, 3.4, 15.51], [-1.6, 6.79, 17.11], [-3.2, 5.66, 17.11], [-3.2, 4.53, 18.71], [-4.8, 3.4, 18.71], [-1.6, 6.79, 20.31], [-3.2, 5.66, 20.31], [-3.2, 4.53, 21.91], [-4.8, 3.4, 21.91], [-1.6, 6.79, 23.5], [-3.2, 5.66, 23.5], [-3.21, 4.53, 25.09], [-4.8, 3.39, 25.1], [-1.6, 6.77, 26.68], [-3.23, 5.71, 26.65], [-3.36, 4.66, 28.23], [-4.83, 3.36, 28.25], [-11.2, 11.08, 7.83], [0.0, 1.09, 7.36], [0.0, 0.0, 9.08], [1.6, 3.43, 9.1], [-11.2, 11.32, 10.71], [0.0, 1.13, 10.7], [0.0, 0.0, 12.31], [1.6, 3.4, 12.31], [1.6, 2.26, 13.91], [0.0, 1.13, 13.91], [0.0, 0.0, 15.51], [1.6, 3.4, 15.51], [1.6, 2.26, 17.11], [0.0, 1.13, 17.11], [0.0, 0.0, 18.71], [1.6, 3.4, 18.71], [1.6, 2.26, 20.31], [0.0, 1.13, 20.31], [0.0, 0.0, 21.91], [1.6, 3.4, 21.91], [1.6, 2.28, 23.53], [0.0, 1.14, 23.54], [-0.0, 0.02, 25.16], [1.61, 3.41, 25.14], [-11.17, 11.34, 26.75], [0.01, 1.21, 26.81], [-9.53, 13.51, 28.27], [1.67, 3.4, 28.38], [-1.6, 2.03, 7.83], [0.0, 5.61, 7.36], [0.0, 4.53, 9.08], [-1.6, 3.43, 9.1], [-1.6, 2.26, 10.71], [0.0, 5.66, 10.7], [0.0, 4.53, 12.31], [-1.6, 3.4, 12.31], [-1.6, 2.26, 13.91], [0.0, 5.66, 13.91], [0.0, 4.53, 15.51], [-1.6, 3.4, 15.51], [-1.6, 2.26, 17.11], [0.0, 5.66, 17.11], [0.0, 4.53, 18.71], [-1.6, 3.4, 18.71], [-1.6, 2.26, 20.31], [0.0, 5.66, 20.31], [0.0, 4.53, 21.91], [-1.6, 3.4, 21.91], [-1.6, 2.27, 23.53], [0.0, 5.66, 23.53], [0.01, 4.54, 25.16], [-1.6, 3.41, 25.14], [-1.63, 2.34, 26.8], [0.01, 5.67, 26.79], [0.05, 4.56, 28.4], [-1.69, 3.59, 28.37], [-1.25, 5.92, 40.71], [-1.92, 2.87, 40.72], [-3.75, 4.18, 38.68], [-3.11, 7.01, 38.71], [-1.24, 5.92, 36.65], [-1.89, 3.09, 36.62], [-3.77, 4.18, 34.63], [-3.12, 7.03, 34.6], [-1.24, 5.78, 32.7], [-1.84, 2.99, 32.77], [-3.61, 3.72, 30.64], [-4.74, 6.06, 29.63], [2.75, 4.79, 40.71], [-10.72, 10.79, 40.72], [0.25, 3.05, 38.68], [0.89, 5.87, 38.71], [2.76, 4.79, 36.65], [-10.69, 11.01, 36.62], [0.27, 3.01, 34.66], [0.9, 5.83, 34.64], [2.6, 4.67, 32.45], [-10.78, 10.88, 32.52], [-0.06, 2.68, 30.38], [0.31, 5.47, 30.36], [-9.25, 8.19, 40.71], [-6.72, 9.66, 40.72], [-8.55, 10.97, 38.68], [-11.11, 9.27, 38.71], [-9.24, 8.18, 36.65], [-6.69, 9.88, 36.62], [-8.59, 10.96, 34.61], [-11.19, 9.23, 34.52], [-9.29, 8.17, 32.59], [-6.66, 9.94, 32.62], [-8.62, 10.72, 30.38], [-11.15, 9.15, 30.31], [-5.25, 7.06, 40.71], [-2.72, 8.53, 40.72], [-4.55, 9.84, 38.68], [-7.11, 8.14, 38.71], [-5.24, 7.05, 36.65], [-2.69, 8.75, 36.62], [-4.52, 9.86, 34.6], [-7.11, 8.14, 34.58], [-5.19, 6.96, 32.53], [-2.71, 8.57, 32.56], [-7.79, 5.46, 30.4], [-7.02, 8.31, 30.73]], "largest_force_eV_per_A": 0.049}, "notes_on_the_results": {"warnings": ["The joined cell has rearranged, moving an atom of Ge in YGe by 2.2 Å, and another search could end elsewhere."]}, "run_times": ["structure search with the learned potential PET-MAD and D3 (216 atoms): 918 s on 16 vCPUs (AMD EPYC).", "r²SCAN+rVV10 potentials and edges of a bulk crystal in our DFT code (2 atoms): 6 s on 16 vCPUs (Intel Xeon).", "HSE06 band edges of a bulk crystal in our DFT code (2 atoms): 7 s on 16 vCPUs (Intel Xeon).", "r²SCAN+rVV10 relaxation of a slab in our DFT code, 3 runs (48 to 216 atoms): 83 to 982 s each on 16 vCPUs (Intel Xeon).", "r²SCAN+rVV10 single point of a slab in our DFT code, 3 runs (48 to 216 atoms): 73 to 302 s each on 16 vCPUs (Intel Xeon)."]}